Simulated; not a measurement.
{"formula": "Ba3YMnS6", "space_group": "R-3c", "property": "plasma frequency and Fermi velocity", "method": {"name": "r²SCAN+rVV10", "program": "The DFT code and BoltzTraP2 26.3.1", "known_error": "In our tests on 28 metals, its plasma frequencies missed the measured ones by 13% in the median and were mostly too high, most of all in the magnets Fe and FeSn, at 1.7 and 2.6 times the measured."}, "notes": ["BoltzTraP2 interpolated the bands from 58 irreducible k-points. The sums over the Fermi surface are at 300 K, without spin–orbit coupling. The plasma frequency is Drude's, unscreened. All electrons are taken to have one mean free path λ, which isn't calculated. Correlations that make electrons heavier are left out.", "These are the figures of the magnetic order that is given, and can change much with that order.", "The remaining notes are on the crystal's structure and ground state.", "Without a U, r²SCAN+rVV10 can turn an insulating sulfide or selenide with moments into a metal, as r²SCAN did GaV₄S₈ in our tests, though most such metals had no gap in HSE06 either.", "r²SCAN+rVV10 can give a metal moments that are too large, or that the real one lacks, and can choose the wrong order."], "caution": "The crystal's structure or ground state is in some doubt; see the notes after the results.", "structure": {"cell": {"a": 11.977, "c": 13.544}, "sites": [["Ba", "18e", 0.379, 0, 0.25], ["Y", "6a", 0, 0, 0.25], ["Mn", "6b", 0, 0, 0], ["S", "36f", 0.0275, 0.1787, 0.3873]], "relaxed_in": "r²SCAN+rVV10", "starting_structure": "a guess, made by putting other elements into another crystal's structure, and relaxing or resizing it with learned potentials"}, "values": {"plasma_frequency_eV": 1.06, "rms_fermi_velocity_1e5_m_per_s": 1.93, "resistivity_times_mean_free_path_1e-16_ohm_m2": 85.5, "lowest_plasma_frequency_eV": 1.02, "highest_plasma_frequency_eV": 1.08, "resistivity_times_mean_free_path_along_best_axis_1e-16_ohm_m2": 83.1, "resistivity_times_mean_free_path_along_worst_axis_1e-16_ohm_m2": 90.6, "spin_polarisation_of_current_percent": 100}, "ground_state": {"method": "r²SCAN+rVV10", "program": "dft", "energy_above_hull_meV_per_atom": 0, "magnetic_order": "ferromagnetic"}, "notes_on_the_results": {"notes": ["The plasma frequency is 1.08 eV in the ab plane and 1.02 along c, with a root mean square of 1.06.", "The resistivity times λ is 83.1 × 10⁻¹⁶ Ω m² in the ab plane and 90.6 along c, with a harmonic mean of 85.5.", "The mean plasma frequency is 1.06 eV for the majority spin and 0.00 eV for the minority spin, which add in squares. In these sums the two spins have 0.29 and 0.00 states per eV and atom. With one relaxation time, the current's spin polarisation is 100%, in favour of the majority spin.", "The remaining notes are on the crystal's structure and ground state.", "The Mn ions lie on a symmetry axis and, by a rough count from the net moment, may have their d level partly filled. Uniform strains that split it led to no clearly lower state, but no run started from a Jahn–Teller distortion that alternates from ion to ion. So r²SCAN+rVV10 could have missed a gap that needs such a distortion, or an order of the orbitals or charges.", "The ground state's Fermi level lies about 0.3 eV above a gap of about 0.7 eV, with 2 electrons between them for every 22 atoms, and about 0.3 eV below a gap of about 0.9 eV, with 2 holes between them for every 22 atoms."]}, "run_times": {"this_property": ["r²SCAN+rVV10 single point with band energies, 3 runs (22 atoms, 196 k-points, spin-polarised): from 32 s (bands at 23 k-points) to 2.6 min (bands at 320 k-points) on 16 vCPUs (AMD EPYC), summing to 4.0 min.", "BoltzTraP2, band interpolation and Boltzmann transport, 2 runs (22 atoms, 4 bands): 3 s (23 irreducible k-points) and 3 s (58 irreducible k-points) on 4 vCPUs (AMD EPYC).", "Together these used 64 vCPU-minutes."]}}